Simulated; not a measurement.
{"formula": "FrCeZnSe3", "space_group": "Cmcm", "property": "effective masses", "method": {"name": "r²SCAN+rVV10 without spin–orbit coupling or phonons, as the bare bands' conductivity masses, averaged over each edge's carriers at 300 K", "program": "The DFT code and BoltzTraP2 26.3.1"}, "notes": ["A carrier's mass is the harmonic mean over directions.", "The distance to the next band is the least at one k-point, among the states within 0.1 eV of the edge.", "Spin–orbit coupling on its heavy atoms can change the masses markedly.", "The moments are held in their order, which a real crystal may have lost at 300 K. Another order, even of nearly the same energy, can halve or double a heavy mass.", "Values are capped at 50 mₑ. A heavier mass is only rough, and the interpolation's noise can make it far too light.", "The remaining notes are on the crystal's structure and ground state.", "Nearly all the compounds of Fr from which the hull is built are copies of like elements' compounds, so a missing competing phase is likelier than usual.", "r²SCAN leaves the 4f electron of trivalent Ce at the Fermi level, which can make an insulator a metal. A partly filled 4f shell has several states in r²SCAN, and a calculation can end in one that is up to 0.1 eV per atom above the lowest.", "r²SCAN+rVV10 can choose the wrong magnetic order, or give one to a crystal that really has none."], "caution": "Some of these results are doubtful; see the notes after them.", "structure": {"cell": {"a": 4.275, "b": 16.035, "c": 11.327}, "sites": [["Fr", "4c", 0, 0.2607, 0.25], ["Ce", "4a", 0, 0, 0], ["Zn", "4c", 0, 0.5409, 0.25], ["Se", "4c", 0, 0.9485, 0.25], ["Se", "8f", 0, 0.3803, 0.5666]], "relaxed_in": "r²SCAN+rVV10", "starting_structure": "a guess, made by putting other elements into another crystal's structure, with its cell estimated from like compounds, by learned potentials and a fit to DFT's volumes"}, "values": {"electron_mass_mₑ": 13, "electron_masses_by_direction_mₑ": {"along a": 6.4, "along c": 18, "along b": "over 50"}, "electron_density_of_states_mass_mₑ": 9.3, "effective_density_of_conduction_states_at_300_K_per_cm3": 7.1e+20, "distance_to_the_next_conduction_band_of_its_spin_eV": 0.0, "hole_mass_mₑ": "over 50", "hole_masses_by_direction_mₑ": {"along a": "over 50", "along c": "over 50", "along b": "over 50"}, "hole_density_of_states_mass_mₑ": 29, "effective_density_of_valence_states_at_300_K_per_cm3": 3.8e+21, "distance_to_the_next_valence_band_of_its_spin_eV": 0.0}, "ground_state": {"method": "r²SCAN+rVV10", "program": "dft", "energy_above_hull_meV_per_atom": 0, "magnetic_order": "antiferromagnetic"}, "notes_on_the_results": {"notes": ["Electrons: 6.39 mₑ along a, 17.9 along c and 52 along b, with a harmonic mean of 13.0. Their density-of-states mass, with all bands and valleys, is 9.28 mₑ. At the edge's own wavevector, the next band of its spin lies 0.09 eV higher. Among the states within 0.1 eV of the edge, that vertical distance falls to zero.", "Holes: 200 mₑ along a, 280 along c and 1500 along b, with a harmonic mean of 330. Their density-of-states mass, with all bands and valleys, is 28.6 mₑ. At the edge's own wavevector, the next band of its spin lies 0.02 eV lower. Among the states within 0.1 eV of the edge, that vertical distance falls to zero.", "The gap of these bands, 1.03 eV, is well under HSE06's, 3.05, so their edges may be other states than the real ones, or have other shapes.", "The conduction band may be cerium's 4f, which r²SCAN misplaces.", "The magnetic cell is twice as large as the crystal's primitive cell. That folds the bands, so the next band can be the same one, brought from another wavevector.", "The remaining notes are on the crystal's structure and ground state.", "Beside the open 4f shell of trivalent Ce, the gap in r²SCAN+rVV10 usually opens at the 4f levels, and one of this size was typically a third of HSE06's in our tests."], "on_the_method": {"known_error": "We have no test on magnets or on bands as narrow as its electrons' and holes', whose masses depend strongly on the functional, and whose real carriers often hop as small polarons."}}, "run_times": {"this_property": ["r²SCAN+rVV10 single point with band energies, 6 runs (24 atoms, 72 k-points, spin-polarised): from 2.9 min (bands at 26 k-points) to 15 min (bands at 320 k-points) on 16 vCPUs, summing to 52 min.", "BoltzTraP2, band interpolation and Boltzmann transport (24 atoms, 20 bands, 529 irreducible k-points): 16 s on 4 vCPUs (AMD EPYC).", "Together these used 14 vCPU-hours."]}}